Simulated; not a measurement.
{"material": "P6₃/mmc LiNbO₂(0001) on C2/c Ta₂O₅(100)", "family": "junctions of semiconductors and insulators", "design": {"substrate": "Ta2O5", "film": "LiNbO2", "fit": 1}, "method": "One abrupt interface between two stoichiometric slabs in vacuum, at 0 K, with the film strained to the substrate. Indices are on the axes of each space group's standard setting. Each crystal was relaxed beforehand in r²SCAN+rVV10 in VASP. The learned potential PET-MAD ranked its faces and endings, and with D3 chose the arrangement, and but for magnetic metals and some other magnets set the film's thinning and inner displacements and each slab's far face, which DFT holds as they are. r²SCAN+rVV10 in our DFT code (PAW, 480 eV, dipole correction) relaxed up to 6 Å on each side of the interface, and the same atoms of each slab alone, for up to three pairs of endings. The values are those of the pair with the highest work of separation less the cost of its two cuts, which is the potential's less what the bare slabs gain in DFT. Band edges are those of the unstrained bulk crystals in HSE06, plus any spin–orbit shift from r²SCAN in VASP, lined up by the atoms' potentials in each slab's middle, and followed to the interface along any field there.", "check_against_measurements": {"summary": "The valence offsets were compared with published measurements on 103 pairs, whatever face was measured, and the conduction offsets on 40, many of them derived from measured gaps. They were 0.91 and 0.93 eV off (root mean square). Half of the valence offsets were within 0.38 eV, but 19 missed by over 1 eV, and the worst by 3.9 eV. Sorted afterwards, those with a face that is said to be made neutral by a partly filled plane, or with a warning of a field, did no better than predicting no change, and those with a gap of over 6 eV were about 1.2 eV off. The work and the dipole are unchecked. About a fifth of the library was added after this comparison: most of its magnets, ordered alloys and semimetals, every crystal of over 24 atoms, and those with Pr, Nd or a noble gas.", "properties": {"valence offset": {"bar": "missed, with a mean error in a change of 0.92 eV, against a bar of 0.35 and 1.76 for predicting no change", "least_change_taken_as_resolved": "0.95 eV"}, "conduction offset": {"bar": "missed, with a mean error in a change of 0.70 eV, against a bar of 0.35 and 1.42 for predicting no change", "least_change_taken_as_resolved": "0.95 eV"}}}, "known_limit": "Our DFT code often warns that a k-mesh, which is shifted off Γ, lacks the crystal's symmetry. For 107 bulk crystals with that warning, the HSE06 gaps were within 0.1 eV of VASP's. Its effect on the slabs is untested.", "warnings": ["This is the B form of Ta₂O₅, which is made under pressure, and not the form of usual films.", "Nothing tests how far the two crystals would react in time, or whether this interface could be grown. Other faces, endings or oxygen contents can give very different values."], "caution": "Some of these results are doubtful; see the notes after them.", "substrate": {"formula": "Ta2O5", "space_group": "C2/c", "lattice_lengths_A": [12.798, 4.838, 5.511], "face": "(100)", "cells_in_the_ending": 1, "outer_planes_before_relaxing": "O₂, Ta₂ at 0.8 Å, O₂ at 1.2 Å, O₂ at 2.5 Å", "on_the_relaxed_bare_face": "each element's outermost atom lies at a depth of 0.0 Å for O and 0.8 Å for Ta", "hse06_gap_eV": 4.69, "r2scan_rvv10_gap_without_spin_orbit_coupling_eV": 3.68, "spin_orbit_coupling_included": true, "bare_ionisation_energy_eV": 8.86, "bare_electron_affinity_eV": 4.18}, "film": {"formula": "LiNbO2", "space_group": "P6_3/mmc", "lattice_lengths_A": [2.896, 2.896, 10.366], "face": "(0001)", "cells_in_the_ending": 2, "outer_planes_before_relaxing": "Li, O₂ at 1.3 Å, Nb₂ at 2.6 Å", "on_the_relaxed_bare_face": "each element's outermost atom lies at a depth of 0.0 Å for Li, 0.9 Å for O and 2.3 Å for Nb", "note": "The lattice lengths are the unstrained crystal's, and the bare levels the strained film's.", "hse06_gap_eV": 2.36, "r2scan_rvv10_gap_without_spin_orbit_coupling_eV": 1.85, "spin_orbit_coupling_included": true, "bare_ionisation_energy_eV": 1.16, "bare_electron_affinity_eV": -1.19}, "fit": "4 cells of LiNbO₂(0001) on 1 of Ta₂O₅(100), with [01-10] along [010], in 26.7 Å² and 106 atoms; the film is strained by −3.6% and −4.9% in the plane and +1.7% along its normal", "values": {"valence_offset_eV": 4.87, "conduction_offset_eV": 2.54, "work_of_separation_J_per_m2": 1.2, "shortest_distance_across_A": 1.91, "interface_dipole_eV": -2.83, "alignment": "a broken gap (type III), with the lower conduction edge in Ta₂O₅ and the higher valence edge in LiNbO₂"}, "standard_errors": {"valence_offset_eV": 0.2, "conduction_offset_eV": 0.2, "interface_dipole_eV": 0.2}, "definitions": {"valence_offset_eV": "The film's valence edge less the substrate's.", "conduction_offset_eV": "The film's conduction edge less the substrate's.", "work_of_separation_J_per_m2": "The energy to part the interface into two relaxed slabs, with the film still strained.", "shortest_distance_across_A": "The shortest distance between an atom of the substrate and one of the film.", "interface_dipole_eV": "How far joining raises the film's levels against the substrate's, from where a common vacuum level puts them.", "standard_errors": "Rough allowances for tied endings, a field in a slab, charge in r²SCAN's bands or a semimetal's gap on the k-mesh. They aren't statistical, and leave out the method's own error."}, "search": ["the learned potential PET-MAD, with D3's dispersion, relaxed 32 placings, and has a work of separation of 2.03 J/m² for this one", "Ta₂O₅ ends, before relaxing and in one cell of its face, in O₂, Ta₂ at 0.8 Å, O₂ at 1.2 Å, O₂ at 2.5 Å", "LiNbO₂(0001) is made neutral by a partly filled outer plane, and ends, before relaxing and in 2 cells of its face, in Li, O₂ at 1.3 Å, Nb₂ at 2.6 Å"], "other_endings": [], "bonding": "shortest distance across 1.91 Å (Li–O, the film's atom first); contacts within 1.17 times their covalent radii and 0.7 Å of both atoms' shortest: Li–O 11.3 per nm² at 1.91–2.10 Å", "structure": {"cell_A": [[4.838, 0.0, 0.0], [0.0, 5.511, 0.0], [0.0, 0.0, 53.76]], "symbols": "O O Ta Ta O O O O O O Ta Ta O O O O Ta Ta O O O O O O Ta Ta O O O O Ta Ta O O O O O O Ta Ta O O Li O O Nb Nb O O Li Li O O Nb Nb O O Li Li O O Nb Nb O O Li Li O O Nb Nb O O Li Li O O Nb Nb O O Li Li O O Nb Nb O O Li Li O O Nb Nb O O Li Li O O Nb Nb O O Li", "substrate_atoms": 42, "positions_from_the_learned_potential_A": [[0.14, 5.14, 7.18], [4.69, 2.39, 7.18], [1.07, 3.65, 7.99], [3.75, 0.89, 7.99], [2.27, 2.12, 7.99], [2.56, 4.88, 7.99], [4.34, 0.99, 9.78], [0.49, 3.74, 9.78], [2.7, 2.86, 11.12], [2.14, 0.11, 11.12], [3.64, 1.34, 11.52], [1.2, 4.09, 11.52], [4.49, 5.05, 12.33], [0.35, 2.29, 12.33], [2.77, 1.22, 13.43], [2.07, 3.98, 13.43], [3.61, 4.94, 14.25], [1.23, 2.19, 14.25], [4.56, 3.41, 14.64], [0.27, 0.66, 14.64], [1.96, 2.55, 15.98], [2.88, 5.3, 15.98], [0.27, 4.44, 17.33], [4.56, 1.68, 17.33], [1.23, 2.91, 17.71], [3.61, 0.15, 17.71], [2.07, 1.12, 18.53], [2.77, 3.88, 18.53], [0.35, 2.8, 19.68], [4.48, 0.04, 19.67], [1.21, 0.97, 20.38], [3.61, 3.73, 20.39], [2.11, 4.96, 20.87], [2.71, 2.2, 20.87], [4.27, 4.15, 22.22], [0.53, 1.36, 22.19], [2.57, 0.34, 24.27], [2.12, 3.15, 23.98], [3.71, 4.22, 23.97], [1.08, 1.53, 23.93], [4.53, 2.63, 24.73], [0.14, 5.46, 24.75], [3.73, 0.9, 46.58], [4.56, 2.28, 45.71], [2.17, 0.9, 45.64], [0.56, 3.65, 44.35], [2.96, 2.28, 44.3], [4.59, 2.28, 42.98], [2.15, 0.9, 42.96], [3.78, 0.9, 41.71], [1.35, 2.28, 41.71], [0.55, 3.65, 40.43], [2.97, 2.28, 40.43], [4.58, 2.28, 39.08], [2.16, 0.9, 39.08], [0.55, 3.65, 37.72], [2.97, 2.28, 37.72], [3.77, 0.9, 36.44], [1.35, 2.28, 36.44], [4.58, 2.28, 35.16], [2.16, 0.9, 35.16], [0.55, 3.65, 33.81], [2.97, 2.28, 33.81], [4.58, 2.28, 32.45], [2.16, 0.9, 32.45], [3.78, 0.9, 31.16], [1.36, 2.28, 31.16], [0.56, 3.66, 29.91], [2.98, 2.28, 29.91], [4.59, 2.28, 28.55], [2.16, 0.9, 28.56], [0.56, 3.66, 27.28], [2.97, 2.27, 27.26], [3.8, 1.14, 25.95], [3.73, 3.66, 46.58], [4.56, 5.03, 45.71], [2.17, 3.65, 45.64], [0.56, 0.9, 44.35], [2.96, 5.03, 44.3], [4.59, 5.03, 42.98], [2.15, 3.66, 42.96], [3.78, 3.65, 41.71], [1.35, 5.03, 41.71], [0.55, 0.9, 40.43], [2.97, 5.03, 40.43], [4.58, 5.03, 39.08], [2.16, 3.65, 39.08], [0.55, 0.9, 37.72], [2.97, 5.03, 37.72], [3.77, 3.65, 36.44], [1.35, 5.03, 36.44], [4.58, 5.03, 35.16], [2.16, 3.65, 35.16], [0.55, 0.9, 33.81], [2.97, 5.03, 33.81], [4.58, 5.03, 32.45], [2.16, 3.66, 32.45], [3.78, 3.66, 31.16], [1.36, 5.04, 31.16], [0.55, 0.9, 29.92], [2.97, 5.03, 29.92], [4.58, 5.03, 28.56], [2.17, 3.65, 28.55], [0.56, 0.89, 27.24], [2.97, 5.04, 27.21], [1.35, 4.87, 26.08]], "relaxed_positions_A": [[0.14, 5.14, 7.18], [4.69, 2.39, 7.18], [1.07, 3.65, 7.99], [3.75, 0.89, 7.99], [2.27, 2.12, 7.99], [2.56, 4.88, 7.99], [4.34, 0.99, 9.78], [0.49, 3.74, 9.78], [2.7, 2.86, 11.12], [2.14, 0.11, 11.12], [3.64, 1.34, 11.52], [1.2, 4.09, 11.52], [4.49, 5.05, 12.33], [0.35, 2.29, 12.33], [2.77, 1.22, 13.43], [2.07, 3.98, 13.43], [3.61, 4.94, 14.25], [1.23, 2.19, 14.25], [4.56, 3.41, 14.64], [0.27, 0.66, 14.64], [1.96, 2.55, 15.98], [2.88, 5.3, 15.98], [0.27, 4.44, 17.33], [4.56, 1.68, 17.33], [1.23, 2.91, 17.71], [3.61, 0.15, 17.71], [2.07, 1.12, 18.53], [2.77, 3.88, 18.53], [0.35, 2.83, 19.65], [4.48, 0.07, 19.65], [1.2, 1.02, 20.41], [3.63, 3.78, 20.43], [2.12, 5.0, 20.84], [2.7, 2.24, 20.85], [4.25, 4.13, 22.25], [0.52, 1.36, 22.2], [2.55, 0.34, 24.22], [2.07, 3.15, 23.98], [3.69, 4.2, 24.01], [1.07, 1.52, 23.95], [4.48, 2.59, 24.72], [0.13, 5.43, 24.73], [3.75, 0.91, 46.59], [4.58, 2.29, 45.71], [2.19, 0.91, 45.65], [0.58, 3.67, 44.36], [2.98, 2.29, 44.31], [4.61, 2.29, 42.99], [2.17, 0.91, 42.96], [3.8, 0.91, 41.71], [1.37, 2.29, 41.72], [0.57, 3.67, 40.44], [2.99, 2.29, 40.44], [4.6, 2.29, 39.08], [2.18, 0.91, 39.08], [0.57, 3.67, 37.73], [2.99, 2.29, 37.73], [3.8, 0.91, 36.45], [1.38, 2.29, 36.45], [4.6, 2.29, 35.17], [2.18, 0.91, 35.17], [0.57, 3.67, 33.81], [2.99, 2.29, 33.81], [4.6, 2.29, 32.46], [2.18, 0.91, 32.46], [3.8, 0.91, 31.17], [1.38, 2.29, 31.17], [0.58, 3.67, 29.9], [3.0, 2.29, 29.9], [4.62, 2.3, 28.54], [2.18, 0.92, 28.54], [0.59, 3.67, 27.25], [2.99, 2.28, 27.24], [3.81, 1.1, 26.02], [3.75, 3.67, 46.59], [4.58, 5.05, 45.71], [2.19, 3.67, 45.65], [0.58, 0.91, 44.36], [2.98, 5.04, 44.31], [4.61, 5.05, 42.99], [2.17, 3.67, 42.96], [3.8, 3.67, 41.71], [1.37, 5.05, 41.72], [0.57, 0.91, 40.44], [2.99, 5.05, 40.44], [4.6, 5.04, 39.08], [2.18, 3.67, 39.08], [0.57, 0.91, 37.73], [2.99, 5.04, 37.73], [3.8, 3.67, 36.45], [1.38, 5.05, 36.45], [4.6, 5.04, 35.17], [2.18, 3.67, 35.17], [0.57, 0.91, 33.81], [2.99, 5.04, 33.81], [4.6, 5.05, 32.46], [2.18, 3.67, 32.46], [3.8, 3.67, 31.17], [1.38, 5.05, 31.17], [0.57, 0.91, 29.91], [2.99, 5.05, 29.91], [4.6, 5.04, 28.54], [2.2, 3.66, 28.54], [0.58, 0.91, 27.2], [2.99, 5.06, 27.16], [1.34, 4.91, 26.12]], "largest_force_eV_per_A": 0.04}, "notes_on_the_results": {"warnings": ["The slab of Ta₂O₅ carries a field, by which its levels are put 0.28 eV lower at the interface than in its middle. The values are less sure for that.", "In the slab of LiNbO₂, the elements' potentials have shifted from the bulk's by amounts that differ by 0.40 eV, and their mean places its edges.", "Alone, the slab of LiNbO₂ has states deep in its gap, as a face that isn't fully reconstructed does. Its bare levels, the dipole and the work may therefore be far from a real surface's, and so may the line-up where the crystals hardly bond.", "In r²SCAN's narrower gaps the two crystals' bands overlap, so charge that passes between them may make the offsets too small.", "The joined cell has rearranged, moving an atom of Li in LiNbO₂ by 2.7 Å, and another search could end elsewhere.", "Alone, the slab of LiNbO₂ has rearranged, moving an atom of Li by 2.7 Å, much as in the joined cell. Its bare levels are that slab's, and the work is measured against it."]}, "run_times": ["structure search with the learned potential PET-MAD and D3 (106 atoms): 108 s on 16 vCPUs (AMD EPYC).", "r²SCAN+rVV10 potentials and edges of a bulk crystal in our DFT code, 2 runs (8 to 14 atoms): 8 to 9 s each on 16 vCPUs (AMD EPYC, Intel Xeon).", "HSE06 band edges of a bulk crystal in our DFT code, 2 runs (8 to 14 atoms): 5 to 10 s each on 16 vCPUs (AMD EPYC).", "r²SCAN+rVV10 relaxation of a slab in our DFT code, 2 runs (42 to 106 atoms): 52 to 531 s each on 16 vCPUs (Intel Xeon).", "r²SCAN+rVV10 single point of a slab in our DFT code, 2 runs (42 to 106 atoms): 27 to 128 s each on 16 vCPUs (Intel Xeon).", "r²SCAN+rVV10 relaxation of a slab in our DFT code (64 atoms): 192 s on 16 vCPUs (Intel Xeon).", "r²SCAN+rVV10 single point of a slab in our DFT code (64 atoms): 117 s on 16 vCPUs (Intel Xeon)."]}